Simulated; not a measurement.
{"formula": "SrNi4Al8", "space_group": "I4/mmm", "property": "orbital make-up of the electronic states", "method": {"name": "r²SCAN, with Löwdin's projections of the states", "program": "our DFT code", "known_error": "In our tests on 61 crystals, our DFT code and VASP agreed within 0.05 eV on a centre and 1 point on a share nine times in ten, but another choice of orbitals often changes a share by 10 to 60% of itself, and typically moves a centre by 0.1 eV, or by 0.3 for an early metal's d and 0.7 for a metal's p."}, "notes": ["Our DFT code projects the states on free atoms' orbitals, made orthogonal by Löwdin's method, and our own script averages over energy, so counts and shares are approximate.", "A shell's centre is the mean energy of the middle 80% of its filled states, over all its element's atoms, and its marks are the means around their 10% and 90% points. Its count includes its share of the bonds, so a formally empty shell has one too.", "Energies are from the Fermi level, and states are counted down to −12 eV, or −17 for Al 3p. A shell may have gaps between its marks, so its centre is a mean and needn't be a level. Weight in a distant band can pull a mark far out, and the centre too.", "Densities of states are of both spins, and are converged to about 5%, except beside narrow peaks and in dips. Those at the Fermi level are averaged over about 0.1 eV, so beside a steep edge they take in its tail.", "The rest of the states lies in shells that aren't named, such as most elements' outer s, or in no orbital, as between the atoms. Most metals' empty p shells aren't projected on, so their neighbours' counts and shares take in part of that weight.", "The empty d shell of Sr is projected on for the shares, and not for the counts.", "The d shell of Sr is wide enough to take in part of the neighbours' states, so its weight at the Fermi level can be too high."], "values": {"filled_shells": {"Ni 3d": {"electrons_per_atom": 8.9, "centre_eV": -2.2, "lower_mark_eV": -3.6, "upper_mark_eV": -1.1}, "Al 3p": {"electrons_per_atom": 2.4, "centre_eV": -3.75, "lower_mark_eV": -7.9, "upper_mark_eV": -0.8}}, "states_at_the_fermi_level_per_eV_per_atom": 0.29, "mean_states_per_eV_per_atom_in_ranges_from_the_fermi_level": {"−1.5 to 0 eV": 0.68, "−0.3 to 0 eV": 0.35, "0 to 0.3 eV": 0.28, "0 to 1.5 eV": 0.26}, "shares_at_the_fermi_level_percent": {"Ni 3d": 41, "Al 3p": 39, "Sr 4d": 8, "the rest": 13}, "states_at_the_fermi_level_per_eV_per_atom_of_its_element": {"Sr 4d": 0.3, "Ni 3d": 0.39, "Al 3p": 0.18}}, "structure": {"cell": {"a": 8.659, "c": 5.074}, "sites": [["Sr", "2a", 0, 0, 0], ["Ni", "8f", 0.25, 0.25, 0.25], ["Al", "8i", 0.3459, 0, 0], ["Al", "8j", 0.2734, 0.5, 0]], "relaxed_in": "r²SCAN", "starting_structure": "a guess, made by putting other elements into a known structure and scaling its cell"}, "ground_state": {"method": "r²SCAN", "program": "our DFT code", "energy_above_hull_meV_per_atom": 70, "magnetic_order": "none"}, "notes_on_the_results": {"notes": ["Within 1.5 eV of the Fermi level the density of states, per eV and atom and averaged over about 0.1 eV, is highest (1.42) at −1.35 eV. Within 1.5 eV of the Fermi level it is lowest (0.20) at the upper end of that range."]}, "run_times": {"this_property": ["Our DFT code, r²SCAN single point with density of states, 2 runs (13 atoms, 8×8×8 k-mesh, 15×15×15 k-mesh for the density of states): 19 to 28 s each on 16 vCPUs (AMD EPYC).", "Of these, the runs added for the analysis of the shells (methods run: r²SCAN) used 7.5 vCPU-minutes.", "Of these, the runs added for the analysis of the Fermi level (methods run: r²SCAN) used 5.1 vCPU-minutes.", "A calculation may also rest on runs that weren't added for it."]}}